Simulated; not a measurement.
{"material": "amorphous Si₆₂Y₃₈ oxynitride with 5% N", "family": "silicate, aluminate and oxynitride glasses", "design": {"Al": 0, "Mg": 0, "Sr": 0, "La": 0, "Y": 38, "Sc": 0, "Ta": 0, "Ti": 0, "nitrogen": 5}, "nominal_atomic_percent": {"Si": 22.42, "Y": 13.74, "O": 60.65, "N": 3.19}, "method": "One small cell of this glass, which a learned potential quenched from the melt. r²SCAN in the DFT code relaxed the atoms without spin, in a cell whose volume the potential had set, and HSE06 was run on the result. A gap lies between a cell's highest filled and lowest empty levels at Γ, so tail and defect states count. The formation energy is from the elements' crystals and O₂ and N₂ molecules, with no correction. The quench is many orders of magnitude faster than any real melt's, and the glass has no hydrogen or pores, so a deposited film may be denser or lighter. This composition may crystallise, unmix or lose nitrogen when it is really melted.", "check_against_measurements": "None of these values has been checked against measurements.", "atoms_in_the_cell": {"N": 3, "O": 48, "Si": 18, "Y": 11}, "shows_crystalline_order": false, "formation_energy_ev_per_atom": -3.111, "r2scan_gap_ev": 3.786, "hse06_gap_ev": 4.755, "relaxation": {"converged": true, "steps": 7, "energy_change_ev": -0.152, "largest_force_left_ev_per_angstrom": 0.056}, "structure_from_the_learned_potential": {"cubic_cell_side_angstrom": 10.308, "positions_angstrom": {"N": [[7.599, 9.722, 0.194], [1.976, 1.816, 2.425], [9.103, 6.745, 3.972]], "O": [[0.162, 3.963, 8.174], [5.049, 1.878, 5.87], [1.388, 6.555, 2.901], [6.53, 3.355, 1.722], [9.061, 10.084, 5.27], [7.404, 8.911, 2.465], [2.168, 1.277, 8.602], [6.467, 6.388, 4.206], [4.279, 0.746, 3.671], [1.265, 3.437, 0.327], [7.456, 2.04, 9.557], [4.804, 5.436, 10.095], [5.653, 0.194, 8.786], [7.877, 4.15, 3.864], [2.867, 3.125, 6.499], [5.239, 0.116, 1.211], [8.037, 10.162, 7.863], [4.984, 4.497, 5.435], [6.788, 1.693, 3.848], [1.886, 10.221, 4.179], [1.749, 5.899, 8.773], [7.506, 6.455, 9.402], [3.653, 2.562, 0.275], [9.657, 5.291, 10.242], [7.321, 7.624, 6.933], [6.041, 9.821, 5.247], [4.486, 7.028, 6.113], [1.51, 9.219, 9.498], [3.148, 6.873, 1.168], [8.878, 2.298, 2.287], [3.296, 9.495, 6.987], [9.667, 6.672, 8.019], [0.504, 4.801, 4.731], [3.958, 6.215, 3.653], [1.146, 7.267, 5.489], [9.978, 9.694, 2.08], [4.772, 3.519, 8.018], [7.765, 5.809, 1.781], [2.822, 9.686, 1.721], [0.259, 0.111, 7.362], [10.093, 0.942, 9.851], [8.467, 2.011, 6.666], [2.924, 4.376, 2.132], [9.287, 7.7, 0.766], [0.454, 2.009, 5.434], [5.614, 7.773, 0.95], [4.113, 7.954, 9.144], [7.915, 5.002, 7.108]], "Si": [[0.187, 5.475, 8.771], [2.88, 5.918, 2.517], [7.45, 2.843, 2.901], [0.428, 6.352, 4.37], [5.566, 0.943, 4.626], [4.491, 3.314, 6.44], [4.469, 6.957, 0.087], [2.831, 0.467, 2.955], [7.858, 5.749, 3.447], [9.051, 0.539, 6.72], [6.257, 9.235, 1.209], [0.866, 0.289, 8.891], [7.241, 0.464, 9.173], [4.969, 6.039, 4.917], [2.448, 2.998, 1.372], [8.014, 6.432, 7.785], [8.666, 9.144, 1.359], [8.446, 6.323, 0.412]], "Y": [[2.236, 0.969, 6.15], [0.018, 1.091, 3.589], [9.471, 3.767, 6.071], [2.502, 3.564, 8.705], [5.656, 3.464, 10.088], [2.402, 7.555, 7.18], [9.428, 2.822, 0.164], [3.714, 0.071, 9.969], [7.799, 8.418, 4.808], [5.403, 8.893, 7.222], [1.281, 8.295, 1.229]]}}, "structure_relaxed_by_dft": {"cubic_cell_side_angstrom": 10.308, "positions_angstrom": {"N": [[7.564, 9.768, 0.206], [2.03, 1.794, 2.413], [9.098, 6.724, 3.983]], "O": [[0.124, 3.93, 8.207], [5.071, 1.88, 5.878], [1.379, 6.521, 2.902], [6.565, 3.328, 1.677], [9.072, 10.044, 5.291], [7.401, 8.985, 2.478], [2.117, 1.282, 8.614], [6.469, 6.375, 4.183], [4.304, 0.729, 3.695], [1.269, 3.416, 0.327], [7.456, 2.06, 9.525], [4.862, 5.482, 10.103], [5.633, 0.225, 8.791], [7.888, 4.144, 3.845], [2.881, 3.118, 6.484], [5.189, 0.14, 1.206], [7.993, 10.118, 7.864], [5.0, 4.492, 5.439], [6.81, 1.699, 3.833], [1.903, 10.225, 4.19], [1.75, 5.869, 8.691], [7.52, 6.494, 9.391], [3.662, 2.596, 0.24], [9.684, 5.343, 10.23], [7.321, 7.611, 6.905], [6.07, 9.841, 5.262], [4.513, 7.032, 6.097], [1.491, 9.244, 9.546], [3.15, 6.86, 1.183], [8.912, 2.305, 2.287], [3.312, 9.497, 7.045], [9.659, 6.617, 7.937], [0.508, 4.804, 4.811], [3.934, 6.192, 3.677], [1.147, 7.304, 5.451], [9.985, 9.709, 2.063], [4.775, 3.523, 8.016], [7.774, 5.811, 1.754], [2.82, 9.64, 1.754], [0.235, 0.08, 7.38], [10.037, 0.923, 9.847], [8.444, 1.96, 6.675], [2.934, 4.365, 2.122], [9.258, 7.738, 0.777], [0.456, 2.008, 5.433], [5.625, 7.795, 1.023], [4.125, 7.999, 9.221], [7.828, 4.966, 7.142]], "Si": [[0.186, 5.467, 8.735], [2.869, 5.901, 2.521], [7.474, 2.84, 2.869], [0.424, 6.326, 4.38], [5.598, 0.96, 4.632], [4.499, 3.309, 6.439], [4.499, 6.983, 0.138], [2.862, 0.445, 2.972], [7.857, 5.738, 3.427], [9.02, 0.493, 6.735], [6.241, 9.29, 1.239], [0.829, 0.288, 8.903], [7.227, 0.489, 9.16], [4.981, 6.024, 4.908], [2.459, 2.988, 1.362], [7.994, 6.409, 7.759], [8.656, 9.194, 1.349], [8.46, 6.357, 0.398]], "Y": [[2.201, 0.994, 6.154], [0.065, 1.11, 3.594], [9.424, 3.742, 6.107], [2.504, 3.556, 8.693], [5.666, 3.475, 10.059], [2.424, 7.544, 7.107], [9.43, 2.826, 0.128], [3.687, 0.027, 9.929], [7.809, 8.411, 4.806], [5.419, 8.921, 7.226], [1.274, 8.291, 1.268]]}}, "run_times": ["a learned potential's quench at 7 K/ps in LAMMPS, 4 melts to a run, 4 runs (401 atoms): 4,092 to 4,122 s each on 4 vCPUs (AMD EPYC).", "a learned potential's quench of 6 small cells in LAMMPS (80 atoms): 240 s on 4 vCPUs (AMD EPYC).", "r²SCAN relaxation, 6 runs (78 to 80 atoms): 22 to 89 s each on 16 vCPUs (AMD EPYC, Intel Xeon).", "r²SCAN single point, 6 runs (78 to 80 atoms): 8 to 14 s each on 16 vCPUs (AMD EPYC).", "HSE06 single point, 6 runs (78 to 80 atoms): 36 to 110 s each on 16 vCPUs (AMD EPYC, Intel Xeon)."]}